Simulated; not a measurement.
{"material": "Pm-3m Fe₄N(110) on P-43m Cu₃VS₄(110)", "family": "metals on semiconductors and insulators", "design": {"substrate": "Cu3VS4", "film": "Fe4N", "fit": 1}, "method": "One abrupt interface between two stoichiometric slabs in vacuum, at 0 K, with the film strained to the substrate. Indices are on the axes of each space group's standard setting. Each crystal was relaxed beforehand in r²SCAN+rVV10 in VASP. The learned potential PET-MAD ranked its faces and endings, and with D3 chose the arrangement, and but for magnetic metals and some other magnets set the film's thinning and inner displacements and each slab's far face, which DFT holds as they are. r²SCAN+rVV10 in our DFT code (PAW, 480 eV, dipole correction) relaxed up to 6 Å on each side of the interface, and the same atoms of each slab alone, for up to three pairs of endings. The values are those of the pair with the highest work of separation less the cost of its two cuts, which is the potential's less what the bare slabs gain in DFT. Band edges are those of the unstrained bulk crystals in HSE06, plus any spin–orbit shift from r²SCAN in VASP, lined up by the atoms' potentials in each slab's middle, and followed to the interface along any field there.", "check_against_measurements": {"summary": "The barriers were compared with published measurements on 249 pairs, whatever face was measured and with a pair's two barriers related by its measured gap, and were 0.45 eV off for electrons and 0.53 for holes (root mean square), with the largest misses on wide gaps. Their differences between two substrates under one metal beat predicting none, though for electrons only narrowly without the gaps of over 5 eV, but those between two metals on one substrate didn't: they were 0.44 eV off against 0.38, though 70% of those measured at 0.2 eV or more had the right sign. The works were compared with those of 62 pairs, mostly from liquid drops on ceramics or glass and then raised by 28% (the median by which the solid metals' calculated surface energies exceed their liquids' measured surface tensions), and were 0.76 J/m² too high on average, most of all on nitrides, SiC and diamond, and their differences were worse than predicting none (1.04 against 0.54 J/m²). The dipole is unchecked. Where two metals' barriers were calculated to differ by 0.65 eV or more, the measured difference was typically a third of that, so a ranking of metals is the calculation's, and may not hold in real contacts. The 25 electron barriers that were calculated at 0.6 eV or less, with 1.5 eV or more for holes, were 0.5 eV too low on average. About a fifth of the library was added after this comparison: most of its magnets, ordered alloys and semimetals, every crystal of over 24 atoms, and those with Pr, Nd or a noble gas. Eleven electron barriers with those metals, seven of them Cr's, were then 0.77 eV off, or 0.43 without Cr on BN, which was 2.2 eV too low. Three more were stopped unfinished.", "properties": {"electron barrier": {"bar": "missed, with an error in a change of substrate of 0.63 eV, against a bar of 0.40 and 1.31 for predicting no change", "least_change_taken_as_resolved": "0.65 eV"}, "hole barrier": {"bar": "missed, with an error in a change of substrate of 0.80 eV, against a bar of 0.40 and 1.71 for predicting no change", "least_change_taken_as_resolved": "0.8 eV"}}, "failed": {"a barrier's change between two metals on one substrate": "an error of 0.44 eV, against a bar of 0.40 and 0.38 for predicting no change", "work of separation": "an error in a change of 1.04 J/m², against a bar of 0.45 and 0.54 for predicting no change"}}, "known_limit": "Against measurements of liquid metals on crystals with a gap, this method's works of separation did worse than predicting no change. They are those of ideal, clean faces, and can be many times the measured ones, above all on diamond, SiC and nitrides.", "warnings": ["r²SCAN often makes a magnetic metal's moments too large, as it may Fe₄N's.", "Nothing tests how far the two crystals would react in time, or whether this interface could be grown. Other faces, endings or oxygen contents can give very different values."], "caution": "Some of these results are doubtful; see the notes after them.", "substrate": {"formula": "Cu3VS4", "space_group": "P-43m", "lattice_lengths_A": [5.342, 5.342, 5.342], "face": "(110)", "cells_in_the_ending": 1, "outer_planes_before_relaxing": "CuS, CuVS₂ at 1.9 Å (the cut goes through a plane of Cu₂S₂, and leaves it partly filled, with CuS)", "on_the_relaxed_bare_face": "each element's outermost atom lies at a depth of 0.0 Å for S, 1.6 Å for V and 1.7 Å for Cu", "hse06_gap_eV": 2.0, "r2scan_rvv10_gap_without_spin_orbit_coupling_eV": 1.19, "spin_orbit_coupling_included": true, "bare_ionisation_energy_eV": 6.72, "bare_electron_affinity_eV": 4.72}, "film": {"formula": "Fe4N", "space_group": "Pm-3m", "lattice_lengths_A": [3.789, 3.789, 3.789], "face": "(110)", "cells_in_the_ending": 1, "outer_planes_before_relaxing": "Fe₂, Fe₂N at 1.3 Å, Fe₂ at 2.7 Å", "on_the_relaxed_bare_face": "each element's outermost atom lies at a depth of 0.0 Å for Fe and 1.1 Å for N", "note": "The lattice lengths are the unstrained crystal's, and the bare levels the strained film's.", "bare_work_function_eV": 4.01}, "fit": "2 cells of Fe₄N(110) on 1 of Cu₃VS₄(110), with [1-10] along [001], in 40.4 Å² and 98 atoms; the film is strained by −0.3% and −0.3% in the plane and +0.4% along its normal", "values": {"electron_barrier_eV": 0.51, "hole_barrier_eV": 1.49, "work_of_separation_J_per_m2": 2.16, "shortest_distance_across_A": 2.21, "interface_dipole_eV": -1.22}, "standard_errors": {}, "definitions": {"electron_barrier_eV": "The substrate's conduction edge less the Fermi level.", "hole_barrier_eV": "The Fermi level less the substrate's valence edge.", "work_of_separation_J_per_m2": "The energy to part the interface into two relaxed slabs, with the film still strained.", "shortest_distance_across_A": "The shortest distance between an atom of the substrate and one of the film.", "interface_dipole_eV": "How far joining raises the film's levels against the substrate's, from where a common vacuum level puts them."}, "search": ["the learned potential PET-MAD, with D3's dispersion, relaxed 32 placings of 3 pairs of endings, and has a work of separation of 3.79 J/m² for this one", "Cu₃VS₄ ends, before relaxing and in one cell of its face, in CuS, CuVS₂ at 1.9 Å (the cut goes through a plane of Cu₂S₂, and leaves it partly filled, with CuS)", "Fe₄N ends, before relaxing and in one cell of its face, in Fe₂, Fe₂N at 1.3 Å, Fe₂ at 2.7 Å", "the potential has no spin, and was given Cr in place of Fe", "in the search, magnetic Fe₄N kept its bulk's structure throughout"], "other_endings": ["in the same DFT with Fe₄N ending in Fe, Fe₂N at 1.3 Å, Fe₂ at 2.7 Å (the cut goes through a plane of Fe₂, and leaves it partly filled, with Fe), which ranks 0.54 J/m² behind: electron barrier 0.90 eV, hole barrier 1.10 eV, dipole −1.89 eV and work of separation 1.91 J/m², with a bare work function of 3.74 eV for Fe₄N and N–Cu nearest across (its joined cell's furthest atom, of Cu, moved 1.69 Å; less sure, for a rearranged joined cell, a rearranged bare slab and the start of a reaction or of mixing)", "in the same DFT with Fe₄N ending in Fe₂N, Fe₂ at 1.3 Å, Fe₂N at 2.7 Å, which ranks 0.93 J/m² behind: electron barrier 0.85 eV, hole barrier 1.15 eV, dipole −1.58 eV and work of separation 1.20 J/m², with a bare work function of 3.99 eV for Fe₄N and N–V nearest across (its joined cell's furthest atom, of Cu, moved 2.71 Å; less sure, for a rearranged joined cell, a rearranged bare slab and the start of a reaction or of mixing)"], "bonding": "shortest distance across 2.21 Å (Fe–S, the film's atom first); contacts within 1.17 times their covalent radii and 0.7 Å of both atoms' shortest: Fe–S 22.3 per nm² at 2.21–2.59 Å, Fe–Cu 12.4 per nm² at 2.55–2.80 Å, Fe–V 5.0 per nm² at 2.77–2.78 Å", "magnetism": ["bulk Fe₄N is ferromagnetic, with 2.7 to 3.1 µB on Fe and 10.9 µB for each formula unit, which came lowest from 6 collinear starts in VASP's r²SCAN before it was relaxed, by 132 meV for each magnetic atom; longer and non-collinear orders weren't tried, and the real crystal's may differ", "in our DFT code's spheres, which differ from VASP's, its magnetic atoms nearest the interface have 2.8 µB on Fe, against 2.8 µB on Fe at the bare face; inside the slab they have 2.5 to 3.1 µB on Fe", "with spins started as in the bulk, the joined cell has 110.6 µB, and its parts 113.2"], "moments_of_the_structures_atoms_bohr_magnetons": [0.0, -0.0, 0.0, 0.0, -0.0, -0.0, -0.0, 0.0, 0.0, -0.0, 0.0, 0.0, -0.0, -0.0, -0.0, 0.0, 0.0, 0.0, 0.0, -0.0, 0.0, 0.0, 0.0, 0.0, 0.0, 0.0, 0.0, -0.0, 0.0, 0.0, 0.0, 0.0, 0.0, 0.0, 0.0, -0.03, 0.0, 0.0, 0.0, 0.02, 0.02, 0.02, 0.03, -0.92, 0.05, 0.05, 0.06, 0.08, 3.26, 2.58, 0.06, 2.53, 2.53, 3.1, 2.53, 0.1, 2.52, 2.51, 3.12, 2.49, 0.07, 2.51, 2.5, 3.11, 2.48, 0.07, 2.54, 2.55, 3.01, 2.53, 0.1, 2.81, 2.84, 3.26, 2.58, 0.06, 2.53, 2.53, 3.1, 2.53, 0.1, 2.52, 2.51, 3.11, 2.48, 0.07, 2.51, 2.49, 3.11, 2.46, 0.07, 2.54, 2.54, 2.79, 2.58, 0.1, 2.81, 2.83], "structure": {"cell_A": [[5.342, 0.0, 0.0], [0.0, 7.555, 0.0], [0.0, 0.0, 48.0]], "symbols": "Cu S Cu V S S S Cu Cu S Cu V S S S Cu Cu S Cu V S S S Cu Cu S Cu V S S S Cu Cu S Cu V S S S Cu Cu S Cu V S S S Cu Fe Fe N Fe Fe Fe Fe N Fe Fe Fe Fe N Fe Fe Fe Fe N Fe Fe Fe Fe N Fe Fe Fe Fe N Fe Fe Fe Fe N Fe Fe Fe Fe N Fe Fe Fe Fe N Fe Fe Fe Fe N Fe Fe", "substrate_atoms": 48, "positions_from_the_learned_potential_A": [[2.9, 1.99, 6.98], [3.96, 0.12, 6.62], [5.34, 0.02, 8.43], [2.67, 7.54, 8.42], [1.36, 1.86, 8.51], [1.43, 5.79, 8.39], [3.94, 7.52, 10.23], [2.63, 5.66, 10.32], [2.69, 1.87, 10.35], [3.94, 3.78, 10.43], [0.0, 3.78, 12.23], [2.67, 3.78, 12.23], [1.4, 5.58, 12.23], [1.4, 1.98, 12.23], [3.95, 3.78, 14.03], [2.67, 1.89, 14.12], [2.67, 5.67, 14.12], [3.95, 0.0, 14.21], [0.0, 0.0, 16.01], [2.67, 0.0, 16.01], [1.4, 1.8, 16.01], [1.4, 5.75, 16.01], [3.95, 0.0, 17.81], [2.67, 5.67, 17.9], [2.67, 1.89, 17.9], [3.95, 3.78, 17.98], [0.0, 3.78, 19.79], [2.67, 3.78, 19.79], [1.4, 5.58, 19.79], [1.4, 1.98, 19.79], [3.95, 3.78, 21.59], [2.67, 1.89, 21.67], [2.67, 5.67, 21.67], [3.95, 0.0, 21.76], [5.34, 7.55, 23.56], [2.67, 7.55, 23.55], [1.38, 1.79, 23.54], [1.38, 5.76, 23.54], [4.0, 7.55, 25.44], [2.69, 5.69, 25.37], [2.67, 1.86, 25.38], [3.87, 3.77, 25.27], [0.13, 3.94, 26.78], [2.66, 3.77, 27.16], [1.56, 5.76, 27.4], [1.56, 1.79, 27.41], [4.25, 3.7, 28.59], [4.18, 7.52, 27.98], [4.24, 7.52, 41.38], [1.57, 7.52, 41.38], [1.57, 1.85, 41.38], [0.23, 1.85, 40.04], [2.9, 1.85, 40.04], [1.57, 7.52, 38.7], [4.24, 7.52, 38.7], [4.24, 1.85, 38.7], [2.9, 1.85, 37.35], [0.23, 1.85, 37.35], [4.24, 7.52, 36.01], [1.57, 7.52, 36.01], [1.57, 1.85, 36.01], [0.23, 1.85, 34.66], [2.9, 1.85, 34.66], [1.57, 7.52, 33.32], [4.24, 7.52, 33.32], [4.24, 1.85, 33.32], [2.9, 1.85, 31.97], [0.23, 1.85, 31.97], [4.24, 7.52, 30.63], [1.57, 7.52, 30.63], [1.57, 1.85, 30.63], [0.23, 1.85, 29.28], [2.9, 1.85, 29.28], [4.24, 3.74, 41.38], [1.57, 3.74, 41.38], [1.57, 5.63, 41.38], [0.23, 5.63, 40.04], [2.9, 5.63, 40.04], [1.57, 3.74, 38.7], [4.24, 3.74, 38.7], [4.24, 5.63, 38.7], [2.9, 5.63, 37.35], [0.23, 5.63, 37.35], [4.24, 3.74, 36.01], [1.57, 3.74, 36.01], [1.57, 5.63, 36.01], [0.23, 5.63, 34.66], [2.9, 5.63, 34.66], [1.57, 3.74, 33.32], [4.24, 3.74, 33.32], [4.24, 5.63, 33.32], [2.9, 5.63, 31.97], [0.23, 5.63, 31.97], [4.24, 3.74, 30.63], [1.57, 3.74, 30.63], [1.57, 5.63, 30.63], [0.23, 5.63, 29.28], [2.9, 5.63, 29.28]], "relaxed_positions_A": [[2.9, 1.99, 6.98], [3.96, 0.12, 6.62], [5.34, 0.02, 8.43], [2.67, 7.54, 8.42], [1.36, 1.86, 8.51], [1.43, 5.79, 8.39], [3.94, 7.52, 10.23], [2.63, 5.66, 10.32], [2.69, 1.87, 10.35], [3.94, 3.78, 10.43], [0.0, 3.78, 12.23], [2.67, 3.78, 12.23], [1.4, 5.58, 12.23], [1.4, 1.98, 12.23], [3.95, 3.78, 14.03], [2.67, 1.89, 14.12], [2.67, 5.67, 14.12], [3.95, 0.0, 14.21], [0.0, 0.0, 16.01], [2.67, 0.0, 16.01], [1.4, 1.8, 16.01], [1.4, 5.75, 16.01], [3.95, 0.0, 17.81], [2.67, 5.67, 17.9], [2.67, 1.89, 17.9], [3.95, 3.78, 17.98], [0.0, 3.78, 19.79], [2.67, 3.78, 19.79], [1.4, 5.58, 19.79], [1.4, 1.98, 19.79], [3.95, 3.78, 21.59], [2.67, 1.89, 21.67], [2.67, 5.67, 21.67], [3.95, 0.0, 21.76], [5.33, 7.55, 23.57], [2.67, 7.55, 23.57], [1.39, 1.79, 23.55], [1.38, 5.76, 23.54], [3.97, 7.55, 25.42], [2.67, 5.68, 25.4], [2.67, 1.86, 25.41], [3.89, 3.77, 25.34], [0.11, 3.78, 26.91], [2.72, 3.77, 27.28], [1.42, 5.65, 27.35], [1.41, 1.9, 27.34], [4.23, 3.75, 28.86], [4.07, 7.53, 27.91], [4.13, 7.53, 41.52], [1.46, 7.53, 41.52], [1.46, 1.86, 41.52], [0.13, 1.86, 40.18], [2.8, 1.86, 40.18], [1.46, 7.53, 38.83], [4.13, 7.53, 38.83], [4.13, 1.86, 38.83], [2.8, 1.86, 37.49], [0.13, 1.86, 37.49], [4.13, 7.53, 36.15], [1.46, 7.53, 36.15], [1.46, 1.86, 36.15], [0.13, 1.86, 34.8], [2.8, 1.86, 34.8], [1.47, 7.53, 33.46], [4.14, 7.53, 33.48], [4.12, 1.86, 33.45], [2.79, 1.79, 32.07], [0.12, 1.8, 32.1], [4.04, 7.53, 30.71], [1.45, 7.53, 30.76], [1.43, 1.87, 30.68], [-0.1, 1.65, 29.43], [2.8, 1.8, 29.23], [4.13, 3.75, 41.52], [1.46, 3.75, 41.52], [1.46, 5.64, 41.52], [0.13, 5.64, 40.18], [2.8, 5.64, 40.18], [1.46, 3.75, 38.83], [4.13, 3.75, 38.83], [4.13, 5.64, 38.83], [2.8, 5.64, 37.49], [0.13, 5.64, 37.49], [4.13, 3.75, 36.15], [1.46, 3.75, 36.15], [1.46, 5.64, 36.15], [0.13, 5.64, 34.8], [2.8, 5.64, 34.8], [1.47, 3.75, 33.45], [4.14, 3.75, 33.48], [4.12, 5.65, 33.46], [2.79, 5.71, 32.07], [0.12, 5.71, 32.1], [4.07, 3.75, 31.07], [1.41, 3.75, 30.94], [1.43, 5.63, 30.68], [-0.09, 5.85, 29.42], [2.81, 5.72, 29.25]], "largest_force_eV_per_A": 0.076}, "notes_on_the_results": {"warnings": ["Cu₃VS₄'s bare levels, and so the dipole, are those of its partly filled plane, and may be far from a real surface's. So may the line-up, where the crystals hardly bond.", "The joined cell has rearranged, moving an atom of Cu in Cu₃VS₄ by 2.7 Å, and another search could end elsewhere.", "The crystals have begun to react or mix, and the values include that. These atoms have lost at least half of their shortest bonds to their own crystal, and are bonded to the other: 1 Cu of Cu₃VS₄ (from S to Fe).", "Alone, the slab of Cu₃VS₄ has rearranged, moving an atom of Cu by 2.8 Å. Its bare levels are that slab's, and the work is measured against it."]}, "run_times": ["structure search with the learned potential PET-MAD and D3 (98 atoms): 236 s on 16 vCPUs (AMD EPYC).", "r²SCAN+rVV10 potentials and edges of a bulk crystal in our DFT code (8 atoms): 8 s on 16 vCPUs (AMD EPYC).", "HSE06 band edges of a bulk crystal in our DFT code (8 atoms): 13 s on 16 vCPUs (AMD EPYC).", "r²SCAN+rVV10 relaxation of a slab in our DFT code, 9 runs (48 to 98 atoms): 179 to 3,870 s each on 16 vCPUs (AMD EPYC, Intel Xeon).", "r²SCAN+rVV10 single point of a slab in our DFT code, 3 runs (98 atoms): 273 to 545 s each on 60 vCPUs (AMD EPYC, Intel Xeon).", "r²SCAN+rVV10 single point of a slab in our DFT code, 4 runs (48 to 50 atoms): 56 to 150 s each on 16 vCPUs (AMD EPYC)."]}